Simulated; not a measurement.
{"material": "P6₃/mcm Y₅Ge₃(10-10) on Pmc2₁ AlInN₂(110) [wurtzite (10-10)]", "family": "metals on semiconductors and insulators", "design": {"substrate": "AlInN2", "film": "Y5Ge3", "fit": 1}, "method": "One abrupt interface between two stoichiometric slabs in vacuum, at 0 K, with the film strained to the substrate. Indices are on the axes of each space group's standard setting. Each crystal was relaxed beforehand in r²SCAN+rVV10 in VASP. The learned potential PET-MAD ranked its faces and endings, and with D3 chose the arrangement, and but for magnetic metals and some other magnets set the film's thinning and inner displacements and each slab's far face, which DFT holds as they are. r²SCAN+rVV10 in our DFT code (PAW, 480 eV, dipole correction) relaxed up to 6 Å on each side of the interface, and the same atoms of each slab alone, for up to three pairs of endings. The values are those of the pair with the highest work of separation less the cost of its two cuts, which is the potential's less what the bare slabs gain in DFT. Band edges are those of the unstrained bulk crystals in HSE06, plus any spin–orbit shift from r²SCAN in VASP, lined up by the atoms' potentials in each slab's middle, and followed to the interface along any field there.", "check_against_measurements": {"summary": "The barriers were compared with published measurements on 249 pairs, whatever face was measured and with a pair's two barriers related by its measured gap, and were 0.45 eV off for electrons and 0.53 for holes (root mean square), with the largest misses on wide gaps. Their differences between two substrates under one metal beat predicting none, though for electrons only narrowly without the gaps of over 5 eV, but those between two metals on one substrate didn't: they were 0.44 eV off against 0.38, though 70% of those measured at 0.2 eV or more had the right sign. The works were compared with those of 62 pairs, mostly from liquid drops on ceramics or glass and then raised by 28% (the median by which the solid metals' calculated surface energies exceed their liquids' measured surface tensions), and were 0.76 J/m² too high on average, most of all on nitrides, SiC and diamond, and their differences were worse than predicting none (1.04 against 0.54 J/m²). The dipole is unchecked. Where two metals' barriers were calculated to differ by 0.65 eV or more, the measured difference was typically a third of that, so a ranking of metals is the calculation's, and may not hold in real contacts. The 25 electron barriers that were calculated at 0.6 eV or less, with 1.5 eV or more for holes, were 0.5 eV too low on average. About a fifth of the library was added after this comparison: most of its magnets, ordered alloys and semimetals, every crystal of over 24 atoms, and those with Pr, Nd or a noble gas. Eleven electron barriers with those metals, seven of them Cr's, were then 0.77 eV off, or 0.43 without Cr on BN, which was 2.2 eV too low. Three more were stopped unfinished.", "properties": {"electron barrier": {"bar": "missed, with an error in a change of substrate of 0.63 eV, against a bar of 0.40 and 1.31 for predicting no change", "least_change_taken_as_resolved": "0.65 eV"}, "hole barrier": {"bar": "missed, with an error in a change of substrate of 0.80 eV, against a bar of 0.40 and 1.71 for predicting no change", "least_change_taken_as_resolved": "0.8 eV"}}, "failed": {"a barrier's change between two metals on one substrate": "an error of 0.44 eV, against a bar of 0.40 and 0.38 for predicting no change", "work of separation": "an error in a change of 1.04 J/m², against a bar of 0.45 and 0.54 for predicting no change"}}, "known_limit": "Against measurements of liquid metals on crystals with a gap, this method's works of separation did worse than predicting no change. They are those of ideal, clean faces, and can be many times the measured ones, above all on diamond, SiC and nitrides.", "warnings": ["AlInN₂ is a small ordered cell, which stands for a crystal whose mixed atoms are usually disordered. Its gap and band edges may differ from a random one's by a few tenths of an eV.", "Nothing tests how far the two crystals would react in time, or whether this interface could be grown. Other faces, endings or oxygen contents can give very different values."], "caution": "Some of these results are doubtful; see the notes after them.", "substrate": {"formula": "AlInN2", "space_group": "Pmc2_1", "lattice_lengths_A": [3.288, 5.762, 5.368], "face": "(110)", "cells_in_the_ending": 1, "outer_planes_before_relaxing": "AlInN₂, AlInN₂ at 1.0 Å, AlInN₂ at 2.9 Å", "on_the_relaxed_bare_face": "each element's outermost atom lies at a depth of 0.0 Å for N, 0.0 Å for In and 0.3 Å for Al", "hse06_gap_eV": 2.51, "r2scan_rvv10_gap_without_spin_orbit_coupling_eV": 1.75, "spin_orbit_coupling_included": true, "bare_ionisation_energy_eV": 6.1, "bare_electron_affinity_eV": 3.59}, "film": {"formula": "Y5Ge3", "space_group": "P6_3/mcm", "lattice_lengths_A": [8.473, 8.473, 6.415], "face": "(10-10)", "cells_in_the_ending": 1, "outer_planes_before_relaxing": "Y₂, Y₂ at 0.7 Å, Ge₂ at 1.1 Å, Ge₂ at 2.7 Å", "on_the_relaxed_bare_face": "each element's outermost atom lies at a depth of 0.0 Å for Y and 1.0 Å for Ge", "note": "The lattice lengths are the unstrained crystal's, and the bare levels the strained film's.", "bare_work_function_eV": 3.14}, "fit": "2 cells of Y₅Ge₃(10-10) on 3 of AlInN₂(110), with [0001] along [1-10], in 106.8 Å² and 232 atoms; the film is strained by +3.4% and −5.0% in the plane and +0.7% along its normal", "values": {"electron_barrier_eV": 0.04, "hole_barrier_eV": 2.48, "work_of_separation_J_per_m2": 2.56, "shortest_distance_across_A": 2.25, "interface_dipole_eV": -0.48}, "standard_errors": {"electron_barrier_eV": 0.2, "hole_barrier_eV": 0.2, "interface_dipole_eV": 0.2}, "definitions": {"electron_barrier_eV": "The substrate's conduction edge less the Fermi level.", "hole_barrier_eV": "The Fermi level less the substrate's valence edge.", "work_of_separation_J_per_m2": "The energy to part the interface into two relaxed slabs, with the film still strained.", "shortest_distance_across_A": "The shortest distance between an atom of the substrate and one of the film.", "interface_dipole_eV": "How far joining raises the film's levels against the substrate's, from where a common vacuum level puts them.", "standard_errors": "Rough allowances for tied endings, a field in a slab, charge in r²SCAN's bands or a semimetal's gap on the k-mesh. They aren't statistical, and leave out the method's own error."}, "search": ["the learned potential PET-MAD, with D3's dispersion, relaxed 80 placings of 3 pairs of endings, and has a work of separation of 2.43 J/m² for this one", "AlInN₂ ends, before relaxing and in one cell of its face, in AlInN₂, AlInN₂ at 1.0 Å, AlInN₂ at 2.9 Å", "Y₅Ge₃ ends, before relaxing and in one cell of its face, in Y₂, Y₂ at 0.7 Å, Ge₂ at 1.1 Å, Ge₂ at 2.7 Å", "AlInN₂'s indices are on its ordered cell's axes, and its (110) is the (10-10) face of its parent wurtzite"], "other_endings": ["in the same DFT with Y₅Ge₃ ending in Ge₂, Y₂ at 0.4 Å, Y₂ at 1.1 Å, Y₂Ge₂ at 2.9 Å, which ranks 0.44 J/m² behind: electron barrier 0.32 eV, hole barrier 2.20 eV, dipole +0.41 eV and work of separation 2.13 J/m², with a bare work function of 4.31 eV for Y₅Ge₃ and Ge–N nearest across (its joined cell's furthest atom, of Y, moved 0.87 Å)", "in the same DFT with Y₅Ge₃ ending in Y₂Ge₂, Y₂ at 1.8 Å, Y₂ at 2.4 Å, Ge₂ at 2.9 Å, which ranks 0.58 J/m² behind: electron barrier 0.17 eV, hole barrier 2.35 eV, dipole −0.74 eV and work of separation 1.98 J/m², with a bare work function of 3.02 eV for Y₅Ge₃ and Ge–N nearest across (its joined cell's furthest atom, of Y, moved 1.02 Å; less sure, for charge in r²SCAN's own bands)"], "bonding": "shortest distance across 2.25 Å (Y–N, the film's atom first); contacts within 1.17 times their covalent radii and 0.7 Å of both atoms' shortest: Y–N 9.4 per nm² at 2.25–2.90 Å, Y–Al 4.7 per nm² at 2.82–3.19 Å, Y–In 4.7 per nm² at 2.89–3.52 Å, Ge–In 0.9 per nm² at 2.98 Å", "structure": {"cell_A": [[0.0, 6.634, 0.0], [-16.105, 0.0, 0.0], [0.0, 0.0, 46.08]], "symbols": "N In Al N N Al In N N In Al N N Al In N N In Al N N Al In N N In Al N N Al In N N In Al N N Al In N N In Al N N Al In N N In Al N N Al In N N In Al N N Al In N N In Al N N Al In N N In Al N N Al In N N In Al N N Al In N N In Al N N Al In N N In Al N N Al In N N In Al N N Al In N N In Al N N Al In N N In Al N N Al In N N In Al N N Al In N N In Al N N Al In N N In Al N N Al In N N In Al N N Al In N N In Al N N Al In N Y Y Ge Ge Y Y Y Y Ge Ge Ge Ge Y Y Y Y Y Y Ge Ge Y Y Y Y Ge Ge Ge Ge Y Y Y Y Y Y Ge Ge Y Y Y Y Ge Ge Ge Ge Y Y Y Y Y Y Ge Ge Y Y Y Y Ge Ge Ge Ge Y Y Y Y", "substrate_atoms": 168, "positions_from_the_learned_potential_A": [[-5.91, 4.43, 6.56], [-7.95, 4.37, 6.58], [-7.94, 0.99, 6.85], [-6.21, 0.83, 6.54], [-8.89, 6.12, 7.28], [-10.78, 6.02, 7.35], [-10.78, 2.57, 7.34], [-8.62, 2.56, 7.52], [-5.87, 6.08, 9.28], [-8.05, 5.98, 9.34], [-8.04, 2.61, 9.39], [-6.17, 2.47, 9.4], [-8.85, 1.12, 10.18], [-10.74, 1.01, 10.26], [-10.76, 4.24, 10.28], [-8.57, 4.17, 10.35], [-5.87, 1.07, 12.11], [-8.05, 1.0, 12.15], [-8.04, 4.24, 12.2], [-6.16, 4.1, 12.27], [-8.85, 2.76, 13.04], [-10.73, 2.63, 13.11], [-10.73, 5.87, 13.16], [-8.55, 5.8, 13.2], [-5.87, 2.69, 14.97], [-8.05, 2.63, 15.01], [-8.04, 5.87, 15.05], [-6.16, 5.73, 15.13], [-8.85, 4.39, 15.89], [-10.73, 4.26, 15.97], [-10.73, 0.86, 16.01], [-8.55, 0.8, 16.05], [-5.87, 4.32, 17.82], [-8.05, 4.26, 17.86], [-8.04, 0.86, 17.91], [-6.16, 0.73, 17.98], [-8.85, 6.02, 18.75], [-10.73, 5.89, 18.82], [-10.73, 2.49, 18.87], [-8.55, 2.43, 18.91], [-5.88, 5.95, 20.7], [-8.06, 5.87, 20.69], [-8.04, 2.49, 20.72], [-6.16, 2.39, 20.87], [-8.86, 1.02, 21.57], [-10.75, 0.84, 21.65], [-10.77, 4.13, 21.73], [-8.56, 4.03, 21.76], [-5.8, 0.94, 23.47], [-7.96, 0.89, 23.42], [-8.09, 4.12, 23.57], [-6.2, 3.95, 23.91], [-8.75, 2.63, 24.72], [-10.65, 2.32, 24.38], [-10.76, 5.66, 24.86], [-8.44, 5.7, 24.6], [-0.54, 4.43, 6.56], [-2.58, 4.37, 6.58], [-2.57, 0.99, 6.85], [-0.84, 0.83, 6.54], [-3.52, 6.12, 7.28], [-5.41, 6.02, 7.35], [-5.41, 2.57, 7.34], [-3.25, 2.56, 7.52], [-0.5, 6.08, 9.28], [-2.68, 5.98, 9.34], [-2.67, 2.61, 9.39], [-0.8, 2.47, 9.4], [-3.48, 1.12, 10.18], [-5.37, 1.01, 10.26], [-5.39, 4.24, 10.28], [-3.21, 4.17, 10.35], [-0.5, 1.07, 12.11], [-2.68, 1.0, 12.15], [-2.67, 4.24, 12.2], [-0.8, 4.1, 12.27], [-3.48, 2.76, 13.04], [-5.36, 2.63, 13.11], [-5.36, 5.87, 13.16], [-3.18, 5.8, 13.2], [-0.5, 2.69, 14.97], [-2.68, 2.63, 15.01], [-2.67, 5.87, 15.05], [-0.8, 5.73, 15.13], [-3.48, 4.39, 15.89], [-5.36, 4.26, 15.97], [-5.36, 0.86, 16.01], [-3.18, 0.8, 16.05], [-0.5, 4.32, 17.82], [-2.68, 4.26, 17.86], [-2.67, 0.86, 17.91], [-0.8, 0.73, 17.98], [-3.48, 6.02, 18.75], [-5.36, 5.89, 18.82], [-5.36, 2.49, 18.87], [-3.18, 2.43, 18.91], [-0.52, 5.99, 20.66], [-2.7, 5.89, 20.71], [-2.67, 2.51, 20.76], [-0.79, 2.38, 20.87], [-3.44, 1.03, 21.64], [-5.32, 0.89, 21.63], [-5.41, 4.16, 21.79], [-3.24, 4.07, 21.77], [-0.52, 0.91, 23.51], [-2.69, 0.91, 23.63], [-2.73, 4.18, 23.59], [-0.86, 4.07, 23.59], [-3.43, 2.72, 24.57], [-5.24, 2.43, 24.44], [-5.4, 5.94, 24.84], [-3.15, 5.69, 24.72], [-11.28, 4.43, 6.56], [-13.32, 4.37, 6.58], [-13.31, 0.99, 6.85], [-11.58, 0.83, 6.54], [-14.25, 6.12, 7.28], [-0.04, 6.02, 7.35], [-0.04, 2.57, 7.34], [-13.98, 2.56, 7.52], [-11.24, 6.08, 9.28], [-13.41, 5.98, 9.34], [-13.4, 2.61, 9.39], [-11.54, 2.47, 9.4], [-14.22, 1.12, 10.18], [-0.0, 1.01, 10.26], [-0.02, 4.24, 10.28], [-13.94, 4.17, 10.35], [-11.24, 1.07, 12.11], [-13.42, 1.0, 12.15], [-13.41, 4.24, 12.2], [-11.53, 4.1, 12.27], [-14.22, 2.76, 13.04], [-16.09, 2.63, 13.11], [-16.1, 5.87, 13.16], [-13.92, 5.8, 13.2], [-11.24, 2.69, 14.97], [-13.42, 2.63, 15.01], [-13.41, 5.87, 15.05], [-11.53, 5.73, 15.13], [-14.22, 4.39, 15.89], [-16.09, 4.26, 15.97], [-16.1, 0.86, 16.01], [-13.92, 0.8, 16.05], [-11.24, 4.32, 17.82], [-13.42, 4.26, 17.86], [-13.41, 0.86, 17.91], [-11.53, 0.73, 17.98], [-14.22, 6.02, 18.75], [-16.09, 5.89, 18.82], [-16.1, 2.49, 18.87], [-13.92, 2.43, 18.91], [-11.24, 5.92, 20.67], [-13.42, 5.91, 20.71], [-13.4, 2.46, 20.74], [-11.52, 2.35, 20.85], [-14.19, 1.02, 21.68], [-16.07, 0.88, 21.64], [-16.09, 4.19, 21.62], [-13.92, 4.03, 21.72], [-11.24, 0.79, 23.48], [-13.42, 0.86, 23.71], [-13.44, 4.06, 23.52], [-11.54, 3.86, 23.76], [-14.34, 2.7, 24.61], [-0.02, 2.57, 24.13], [-0.17, 5.71, 24.71], [-14.03, 5.6, 24.52], [-9.21, 5.26, 39.53], [-12.92, 1.12, 39.54], [-11.97, 4.98, 39.34], [-10.16, 1.41, 39.34], [-14.13, 4.85, 37.67], [-8.0, 1.62, 37.68], [-11.04, 6.51, 36.81], [-11.1, 3.19, 37.13], [-13.48, 1.51, 36.6], [-8.66, 4.81, 36.61], [-12.69, 4.81, 35.0], [-9.45, 1.61, 35.0], [-15.1, 6.51, 34.59], [-15.09, 3.19, 34.55], [-12.04, 1.53, 33.87], [-10.09, 4.82, 33.87], [-13.0, 4.88, 32.09], [-9.14, 1.49, 32.09], [-7.86, 4.88, 32.09], [-14.27, 1.5, 32.09], [-10.17, 5.0, 30.51], [-11.96, 1.75, 30.5], [-6.73, 6.49, 29.52], [-7.27, 3.16, 29.67], [-9.41, 1.27, 29.21], [-12.72, 4.5, 29.22], [-8.78, 5.16, 28.12], [-13.38, 1.94, 28.05], [-11.5, 6.6, 27.68], [-10.65, 3.24, 27.42], [-8.37, 0.71, 26.32], [-13.91, 4.31, 26.37], [-1.16, 5.26, 39.53], [-4.87, 1.12, 39.54], [-3.92, 4.98, 39.34], [-2.11, 1.41, 39.34], [-6.08, 4.85, 37.67], [-16.06, 1.62, 37.68], [-2.99, 6.51, 36.81], [-3.05, 3.19, 37.13], [-5.43, 1.51, 36.6], [-0.61, 4.81, 36.61], [-4.64, 4.81, 35.0], [-1.4, 1.61, 35.0], [-7.05, 6.51, 34.59], [-7.04, 3.19, 34.55], [-3.99, 1.53, 33.87], [-2.04, 4.82, 33.87], [-4.95, 4.88, 32.09], [-1.08, 1.49, 32.09], [-15.91, 4.88, 32.09], [-6.22, 1.5, 32.09], [-2.11, 5.01, 30.13], [-3.97, 1.74, 30.17], [-14.86, 6.49, 29.61], [-15.34, 3.2, 29.71], [-1.4, 1.34, 28.98], [-4.68, 4.49, 28.86], [-0.48, 4.93, 27.44], [-5.54, 1.77, 27.29], [-3.21, 6.38, 26.95], [-2.83, 3.11, 26.74], [-15.64, 1.29, 26.67], [-7.15, 4.04, 26.21]], "relaxed_positions_A": [[-5.91, 4.43, 6.56], [-7.95, 4.37, 6.58], [-7.94, 0.99, 6.85], [-6.21, 0.83, 6.54], [-8.89, 6.12, 7.28], [-10.78, 6.02, 7.35], [-10.78, 2.57, 7.34], [-8.62, 2.56, 7.52], [-5.87, 6.08, 9.28], [-8.05, 5.98, 9.34], [-8.04, 2.61, 9.39], [-6.17, 2.47, 9.4], [-8.85, 1.12, 10.18], [-10.74, 1.01, 10.26], [-10.76, 4.24, 10.28], [-8.57, 4.17, 10.35], [-5.87, 1.07, 12.11], [-8.05, 1.0, 12.15], [-8.04, 4.24, 12.2], [-6.16, 4.1, 12.27], [-8.85, 2.76, 13.04], [-10.73, 2.63, 13.11], [-10.73, 5.87, 13.16], [-8.55, 5.8, 13.2], [-5.87, 2.69, 14.97], [-8.05, 2.63, 15.01], [-8.04, 5.87, 15.05], [-6.16, 5.73, 15.13], [-8.85, 4.39, 15.89], [-10.73, 4.26, 15.97], [-10.73, 0.86, 16.01], [-8.55, 0.8, 16.05], [-5.87, 4.32, 17.82], [-8.05, 4.26, 17.86], [-8.04, 0.86, 17.91], [-6.16, 0.73, 17.98], [-8.85, 6.02, 18.75], [-10.73, 5.89, 18.82], [-10.73, 2.49, 18.87], [-8.55, 2.43, 18.91], [-5.89, 5.96, 20.69], [-8.07, 5.86, 20.71], [-8.05, 2.49, 20.74], [-6.16, 2.39, 20.86], [-8.88, 1.02, 21.56], [-10.77, 0.82, 21.67], [-10.78, 4.1, 21.78], [-8.58, 4.02, 21.76], [-5.83, 0.94, 23.47], [-8.0, 0.86, 23.44], [-8.12, 4.11, 23.58], [-6.23, 3.98, 23.86], [-8.74, 2.6, 24.7], [-10.69, 2.26, 24.51], [-10.82, 5.63, 24.89], [-8.5, 5.69, 24.6], [-0.54, 4.43, 6.56], [-2.58, 4.37, 6.58], [-2.57, 0.99, 6.85], [-0.84, 0.83, 6.54], [-3.52, 6.12, 7.28], [-5.41, 6.02, 7.35], [-5.41, 2.57, 7.34], [-3.25, 2.56, 7.52], [-0.5, 6.08, 9.28], [-2.68, 5.98, 9.34], [-2.67, 2.61, 9.39], [-0.8, 2.47, 9.4], [-3.48, 1.12, 10.18], [-5.37, 1.01, 10.26], [-5.39, 4.24, 10.28], [-3.21, 4.17, 10.35], [-0.5, 1.07, 12.11], [-2.68, 1.0, 12.15], [-2.67, 4.24, 12.2], [-0.8, 4.1, 12.27], [-3.48, 2.76, 13.04], [-5.36, 2.63, 13.11], [-5.36, 5.87, 13.16], [-3.18, 5.8, 13.2], [-0.5, 2.69, 14.97], [-2.68, 2.63, 15.01], [-2.67, 5.87, 15.05], [-0.8, 5.73, 15.13], [-3.48, 4.39, 15.89], [-5.36, 4.26, 15.97], [-5.36, 0.86, 16.01], [-3.18, 0.8, 16.05], [-0.5, 4.32, 17.82], [-2.68, 4.26, 17.86], [-2.67, 0.86, 17.91], [-0.8, 0.73, 17.98], [-3.48, 6.02, 18.75], [-5.36, 5.89, 18.82], [-5.36, 2.49, 18.87], [-3.18, 2.43, 18.91], [-0.51, 5.98, 20.65], [-2.69, 5.92, 20.73], [-2.68, 2.51, 20.77], [-0.79, 2.39, 20.84], [-3.45, 1.04, 21.65], [-5.33, 0.89, 21.65], [-5.41, 4.16, 21.8], [-3.24, 4.08, 21.75], [-0.52, 0.92, 23.45], [-2.67, 0.96, 23.68], [-2.75, 4.21, 23.59], [-0.88, 4.09, 23.61], [-3.49, 2.76, 24.54], [-5.29, 2.46, 24.43], [-5.39, 5.92, 24.84], [-3.18, 5.72, 24.68], [-11.28, 4.43, 6.56], [-13.32, 4.37, 6.58], [-13.31, 0.99, 6.85], [-11.58, 0.83, 6.54], [-14.25, 6.12, 7.28], [-0.04, 6.02, 7.35], [-0.04, 2.57, 7.34], [-13.98, 2.56, 7.52], [-11.24, 6.08, 9.28], [-13.41, 5.98, 9.34], [-13.4, 2.61, 9.39], [-11.54, 2.47, 9.4], [-14.22, 1.12, 10.18], [-0.0, 1.01, 10.26], [-0.02, 4.24, 10.28], [-13.94, 4.17, 10.35], [-11.24, 1.07, 12.11], [-13.42, 1.0, 12.15], [-13.41, 4.24, 12.2], [-11.53, 4.1, 12.27], [-14.22, 2.76, 13.04], [-16.09, 2.63, 13.11], [-16.1, 5.87, 13.16], [-13.92, 5.8, 13.2], [-11.24, 2.69, 14.97], [-13.42, 2.63, 15.01], [-13.41, 5.87, 15.05], [-11.53, 5.73, 15.13], [-14.22, 4.39, 15.89], [-16.09, 4.26, 15.97], [-16.1, 0.86, 16.01], [-13.92, 0.8, 16.05], [-11.24, 4.32, 17.82], [-13.42, 4.26, 17.86], [-13.41, 0.86, 17.91], [-11.53, 0.73, 17.98], [-14.22, 6.02, 18.75], [-16.09, 5.89, 18.82], [-16.1, 2.49, 18.87], [-13.92, 2.43, 18.91], [-11.24, 5.9, 20.67], [-13.42, 5.89, 20.74], [-13.4, 2.45, 20.76], [-11.52, 2.33, 20.84], [-14.19, 1.01, 21.67], [-16.07, 0.88, 21.64], [-16.09, 4.18, 21.69], [-13.92, 4.02, 21.71], [-11.26, 0.76, 23.51], [-13.46, 0.87, 23.74], [-13.46, 4.02, 23.54], [-11.55, 3.82, 23.78], [-14.37, 2.68, 24.63], [-0.11, 2.56, 24.28], [-0.19, 5.77, 24.74], [-14.04, 5.57, 24.47], [-9.17, 5.35, 39.61], [-12.89, 1.22, 39.61], [-11.94, 5.07, 39.42], [-10.13, 1.5, 39.41], [-14.1, 4.95, 37.75], [-7.97, 1.71, 37.75], [-11.01, 6.61, 36.88], [-11.07, 3.28, 37.21], [-13.45, 1.6, 36.68], [-8.62, 4.9, 36.68], [-12.65, 4.9, 35.07], [-9.42, 1.7, 35.08], [-15.07, 6.6, 34.66], [-15.06, 3.28, 34.62], [-12.01, 1.63, 33.94], [-10.06, 4.91, 33.94], [-12.97, 4.98, 32.16], [-9.1, 1.59, 32.16], [-7.83, 4.98, 32.16], [-14.24, 1.59, 32.16], [-10.13, 5.13, 30.57], [-11.93, 1.84, 30.54], [-6.68, 6.55, 29.6], [-7.23, 3.24, 29.71], [-9.37, 1.28, 29.26], [-12.69, 4.54, 29.26], [-8.76, 5.26, 28.17], [-13.36, 1.99, 28.09], [-11.49, 6.66, 27.7], [-10.61, 3.3, 27.52], [-8.31, 0.8, 26.33], [-13.91, 4.35, 26.36], [-1.12, 5.35, 39.61], [-4.84, 1.22, 39.61], [-3.89, 5.07, 39.42], [-2.08, 1.5, 39.41], [-6.04, 4.95, 37.75], [-16.02, 1.71, 37.75], [-2.96, 6.61, 36.88], [-3.02, 3.28, 37.21], [-5.4, 1.6, 36.68], [-0.57, 4.9, 36.68], [-4.6, 4.9, 35.07], [-1.37, 1.7, 35.08], [-7.02, 6.6, 34.66], [-7.0, 3.28, 34.62], [-3.96, 1.63, 33.94], [-2.01, 4.91, 33.94], [-4.92, 4.98, 32.16], [-1.05, 1.59, 32.16], [-15.88, 4.98, 32.16], [-6.19, 1.59, 32.16], [-2.08, 5.09, 30.15], [-3.96, 1.81, 30.18], [-14.85, 6.53, 29.69], [-15.3, 3.26, 29.81], [-1.37, 1.39, 29.15], [-4.65, 4.54, 28.88], [-0.42, 4.93, 27.59], [-5.53, 1.81, 27.42], [-3.16, 6.4, 26.91], [-2.75, 3.13, 26.66], [-15.72, 1.34, 26.81], [-7.17, 4.12, 26.23]], "largest_force_eV_per_A": 0.037}, "notes_on_the_results": {"warnings": ["The Fermi level has reached r²SCAN's own conduction band, whose carriers hold it back, so the barriers are less sure. The edges are read just behind the relaxed atoms.", "The joined cell has rearranged, moving an atom of Y in Y₅Ge₃ by 1.4 Å, and another search could end elsewhere."]}, "run_times": ["structure search with the learned potential PET-MAD and D3 (232 atoms): 770 s on 16 vCPUs (AMD EPYC).", "r²SCAN+rVV10 potentials and edges of a bulk crystal in our DFT code (8 atoms): 5 s on 16 vCPUs (AMD EPYC).", "HSE06 band edges of a bulk crystal in our DFT code (8 atoms): 9 s on 16 vCPUs (AMD EPYC).", "r²SCAN+rVV10 relaxation of a slab in our DFT code, 7 runs (64 to 232 atoms): 59 to 2,487 s each on 16 vCPUs (AMD EPYC, Intel Xeon).", "r²SCAN+rVV10 single point of a slab in our DFT code, 3 runs (232 atoms): 229 to 393 s each on 60 vCPUs (Intel Xeon).", "r²SCAN+rVV10 single point of a slab in our DFT code, 4 runs (64 to 168 atoms): 93 to 164 s each on 16 vCPUs (Intel Xeon)."]}